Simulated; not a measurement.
{"formula": "Fr3ZnH5", "space_group": "I4/mcm", "property": "relaxed structure and formation energy", "method": {"name": "r²SCAN", "program": "dft", "known_error": "On compounds other than oxides and halides in our tests, it missed measured formation enthalpies by 0.06 eV per atom and volumes by 1.6% on average."}, "notes": ["A learned potential took the relaxation's first steps, and DFT finished it. No distortion of lower symmetry was looked for, except any that an order of spins or orbitals brings, so the crystal may be unstable against one.", "The values with spin–orbit coupling rest on a further run, with no atom moved. All the others leave it out.", "The hull is built from a list of measured and predicted phases of these elements, in the same method. Most of those were relaxed by a learned potential and then loosely by DFT, which in a few left the potential's cell as it was.", "The formation energy leaves out zero-point energy, which matters with so much hydrogen.", "A label such as Fr1 counts that element's sites, in the structure's order.", "The formation energy is relative to bcc Fr (a calculated form, as the solid has never been made), hcp Zn and H₂ molecules.", "Our list of phases has no other structure of this formula, so none was compared.", "Nearly all the compounds of Fr from which the hull is built are copies of like elements' compounds, so a missing competing phase is likelier than usual.", "Francium has no stable isotope, so this crystal is radioactive.", "The gap in r²SCAN is typically 20 to 30% too narrow, by our tests."], "structure": {"cell": {"a": 8.425, "c": 12.433}, "sites": [["Fr", "4a", 0, 0, 0.25], ["Fr", "8h", 0.1788, 0.6788, 0], ["Zn", "4b", 0, 0.5, 0.25], ["H", "4c", 0, 0, 0], ["H", "16l", 0.1129, 0.6129, 0.3281]], "relaxed_in": "r²SCAN", "before_relaxation": {"source": "a guess, made by putting other elements into another crystal's structure, with its cell estimated from like compounds, by learned potentials and a fit to DFT's volumes", "space_group": "I4/mcm", "cell": {"a": 8.334, "c": 12.404}, "sites": [["Fr", "4a", 0, 0, 0.25], ["Fr", "8h", 0.1765, 0.6765, 0], ["Zn", "4b", 0, 0.5, 0.25], ["H", "4c", 0, 0, 0], ["H", "16l", 0.1162, 0.6162, 0.3288]]}}, "values": {"formation_energy_eV_per_atom": -0.274, "energy_above_hull_meV_per_atom": 0, "band_gap_eV": 2.85, "gap_is_direct": false, "least_direct_gap_eV": 2.89, "density_g_per_cm3": 5.57, "volume_Å3_per_atom": 24.51, "magnetic_order": "none", "formation_energy_with_spin_orbit_eV_per_atom": -0.276, "band_gap_with_spin_orbit_eV": 2.83, "least_direct_gap_with_spin_orbit_eV": 2.87, "dimensions_of_bonding": 3, "is_polar": false, "nearest_neighbours_Å": {"Zn–H": 1.66, "Fr–H": 3.1}, "neighbours": {"Fr1": "10 H (2 at 3.11 and 8 at 3.53 Å)", "Fr2": "8 H (2 at 3.10, 2 at 3.28 and 4 at 3.30 Å)", "Zn": "4 H at 1.66 Å [ZnH₄ tetrahedron]", "H1": "6 Fr (4 at 3.10 and 2 at 3.11 Å)", "H2": "1 Zn at 1.66 Å and 5 Fr (1 at 3.28, 2 at 3.30 and 2 at 3.53 Å)"}, "shortest_distances_of_other_pairs_Å": {"Fr–Zn": 3.77}, "lowest_mixture_of_other_formulas": [{"formula": "Fr2ZnH4", "space_group": "Pnma", "share_of_atoms": 0.778, "formation_energy_eV_per_atom": -0.298, "structure_is_by_analogy": true}, {"formula": "FrH", "space_group": "Fm-3m", "share_of_atoms": 0.222, "formation_energy_eV_per_atom": -0.188, "structure_is_by_analogy": true}], "energy_above_that_mixture_meV_per_atom": 0}, "notes_on_the_results": {"notes": ["The relaxed crystal is itself among the listed phases, one built by analogy with a form of Cs₃ZnH₅.", "No moments survive from a start with parallel spins.", "The band gap is indirect, from Γ to a point near k = (0.13, 0.13, 0). At their nearest, the two edges' k-points lie 0.14 Å⁻¹ apart. The least direct gap lies at Γ. Here k is in the reciprocal axes of the conventional cell."]}, "run_times": {"relaxation_and_ground_state": ["The learned potential PET-MAD, first guess at the structure, which DFT may not use (18 atoms): 21 s on 4 vCPUs (Intel Xeon).", "r²SCAN single point, 3 runs (18 atoms): from 16 s (16 k-points) to 41 s (5×5×5 k-mesh) on 4 vCPUs (Intel Xeon), summing to 96 s.", "r²SCAN relaxation (18 atoms, 3×3×3 k-mesh, 5 steps): 48 s on 4 vCPUs (Intel Xeon).", "r²SCAN single point with band energies (18 atoms, 3×3×3 k-mesh, bands at 37 k-points): 17 s on 16 vCPUs (Intel Xeon).", "r²SCAN single point with band energies (18 atoms, 3×3×3 k-mesh, bands at 10 k-points): 25 s on 4 vCPUs (Intel Xeon).", "r²SCAN+SOC single point with band energies (18 atoms, 16 k-points, bands at 9 k-points): 49 s on 16 vCPUs (Intel Xeon).", "Together these used 30 vCPU-minutes."]}}